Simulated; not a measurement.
{"title": "Electromigration barriers: the divacancy in Ta2Si", "crystal": {"formula": "Ta2Si", "structure": "CuAl2 type", "space group": "I4/mcm (140)", "r²SCAN conventional cell's edges in Å, and its angles": [6.166, 6.166, 5.051, 90.0, 90.0, 90.0]}, "method": "Plane-wave PAW DFT in our DFT code, in a periodic cell of 96 sites, at the perfect crystal's lattice at 0 K, with no spin–orbit coupling or zero-point energy. The learned potential PET-MAD proposed the starting structures, and gives none of the values. Structures and vibrations are r²SCAN's, without spin, with 0.25 eV of Gaussian smearing and k-points about 0.25 Å⁻¹ apart. Energies are single points on an interpolated mesh that is three times as fine, extrapolated from 0.15 eV of smearing to none, each with a search for lower electronic and magnetic states at 0.36 Å⁻¹. PBEsol and RPBE take those structures, scaled to their own volumes of the crystal. The smooth cutoff's middle is 360 eV in r²SCAN and 360 eV in the others. Each energy is corrected to zero pressure, by r²SCAN's stress and bulk modulus. The vibrations of form 2, form 4, form 3, form 6, the saddle of hop 3 and the saddle of hop 6 were run separately, in 100 minutes on an H100, and aren't among its listed runs.", "lab_check": "This method missed its lab check. The main method differed from the measured values of 12 energies of vacancies' formation and migration by 12% on average; 5 elements' activation energies of self-diffusion by 3% on average; 5 elements' diffusion coefficients at high temperatures by a factor of 6.9 on average (all too low); 7 tracers' activation energies in compounds by 27% on average (5 too high); and 4 tracers' diffusion coefficients in compounds by a factor of 110 on average (all too low). Those are in Al, Co, Cu, Mo, MoSi2, Ni2Si, Ni3Al, NiAl, TiAl and W, and we found no firm value for Ru, Rh or Ir. Only the compounds' tracers were outside our limits. Compounds were taken as exactly stoichiometric, though a slight excess of one element can move their energies by more than these misses.", "our_tests": "In r²SCAN, in five or six crystals of high symmetry, cells of over twice the size moved 24 single defects' formation energies by 2% on average (0.13 eV at most), and 10 vacancies' barriers by 2% (0.08 eV). One of those cells' 9 searches for an interstitial missed its lowest form, by 0.2 eV. Denser k-points moved such energies by under 1% on average, and prefactors by up to threefold. A second search, on another potential, repeated 20 of 20 defects' barriers, and VASP's single points differed on 13 by under 1% on average (0.04 eV at most). A search can still miss a lower form or route. ", "about": "As this defect travels it carries 1 Si atom the other way and 1 Ta atom the other way. A migration barrier is the highest saddle of the lowest route found on which the defect advances without end, over the lowest form that has the same atoms, which needn't lie on that route. How much it carries depends on its number too, so the activation energy adds its formation energy, with atoms taken from or given to the bulk. That is an effective energy at 300 °C, with the chemical potentials that the bulk's single defects set at the exact composition. Rates are from classical harmonic transition-state theory, with the forms in equilibrium with each other, and are poor for barriers under about 0.15 eV. All methods use r²SCAN's vibrations of all the free atoms, in which any mode under 1.0 THz counts as that, but for a saddle's unstable one. Diffusion is that of a walk on the listed hops. A hop with no prefactor of its own takes that of r²SCAN's limiting one, and a form with no vibrations of its own takes the entropy of r²SCAN's lowest. The walk's count of parallel paths can be threefold off. The temperatures stand for a working chip, an accelerated test and the hottest step in making its wiring, at zero pressure. The current's force isn't calculated here. Lengths are in Å, volumes in Å³, charges in e and moments in μB. Bader charges are rough, and are left out where the program found their basins unstable.", "search": {"about": "The potential tried hops of near atoms of either element into an empty site, and of two in a chain where one alone fell back. The defect had to stay within about 5 Å across, with at most three further misplaced atoms or empty sites. It sought no saddle over 7 eV. r²SCAN screened the likely hops by single points, and refined the lowest routes by climbing-image elastic bands.", "on the potential": {"forms": 80, "elastic bands": 242}, "in r²SCAN": {"single points": 18, "relaxations": 10, "elastic bands": 7}}, "effective formation energy of its lowest form, eV": {"r²SCAN": 5.27, "PBEsol": 5.21, "RPBE": 4.78, "spread": "0.48 eV, or 10% of their mean size"}, "binding energy of form 1 against its parts far apart (Si vacancy and Ta vacancy), in eV, positive if bound": {"r²SCAN": 0.19, "PBEsol": 0.1, "RPBE": 0.12}, "supercell": [[0.0, 12.332, 0.0], [-12.332, 0.0, 0.0], [-6.166, 6.166, 10.1026]], "perfect crystal, in r²SCAN": {"Si": {"mean Bader charge": -1.37, "mean Bader volume": 16.1}, "Ta": {"mean Bader charge": 0.68, "mean Bader volume": 16.0}}, "forms, with energies over each method's lowest": [{"form": 1, "energy, eV": {"r²SCAN": 0.0, "PBEsol": 0.0, "RPBE": 0.0}, "in r²SCAN": {"parts": [{"part": "Si vacancy", "neighbours": {"Si": "1 at 2.43, 1 at 2.49", "Ta": "1 at 2.50, 1 at 2.52, 2 at 2.54, 1 at 2.59, 2 at 2.65"}, "neighbours in the perfect cell": {"Si": "2 at 2.53", "Ta": "8 at 2.63"}, "neighbours' mean Bader charges": {"Si": -1.39, "Ta": 0.53}}, {"part": "Ta vacancy", "neighbours": {"Si": "1 at 2.49, 1 at 2.52, 1 at 2.55", "Ta": "1 at 2.67, 1 at 2.85, 1 at 2.90, 2 at 3.23, 2 at 3.25, 1 at 3.27, 2 at 3.29, 1 at 3.33"}, "neighbours in the perfect cell": {"Si": "4 at 2.63", "Ta": "1 at 2.85, 2 at 2.94, 4 at 3.23, 4 at 3.26"}, "neighbours' mean Bader charges": {"Si": -1.21, "Ta": 0.62}}], "the parts' distances from each other": [2.63], "structure": {"elements, in order": "Si31Ta63", "positions": [[-6.0716, 12.2939, 1.3594], [-12.353, 12.3285, 3.784], [-12.3616, 12.3328, 1.2706], [-9.2189, 15.3955, 6.2984], [-9.2241, 3.0475, 3.7852], [-6.164, 6.1816, 3.7845], [-6.1644, 6.1783, 1.2593], [-15.4104, 15.4214, 6.3152], [-3.0987, 3.0662, 3.7913], [-12.3371, 6.1576, 3.7859], [-12.3409, 6.1564, 1.2725], [-12.3302, 6.161, 8.8651], [-12.3288, 6.1583, 6.3163], [-9.2446, 9.2832, 6.2964], [-9.2446, 9.2607, 3.7902], [-6.1745, 6.1825, 8.8354], [-6.161, 6.1762, 6.3067], [-15.4429, 9.2632, 6.2856], [-3.1097, 9.3491, 3.7542], [-9.2342, 3.042, 1.2806], [-15.4179, 9.242, 8.8409], [-12.3289, 12.3334, 8.841], [-12.3414, 12.337, 6.3167], [-3.1184, 3.0509, 1.2825], [-9.2474, 9.2413, 8.841], [-6.166, 12.3237, 8.8375], [-6.1549, 12.3321, 6.2818], [-9.2514, 9.2557, 1.261], [-15.4209, 15.4307, 8.8451], [-3.0864, 9.3319, 1.2891], [-9.2439, 15.4047, 8.8417], [-4.083, 0.9965, -0.0038], [-5.2222, 2.0897, 2.5805], [-5.1715, 4.0803, -0.002], [-10.2695, 0.9996, 0.0036], [-10.2456, 11.3514, 2.5201], [-11.3397, 2.0753, 2.5319], [-11.3224, 4.0802, 0.0051], [-7.1539, 4.0916, 2.5203], [-7.1178, 14.348, 5.0085], [-8.2404, 5.1617, 5.0457], [-8.2489, 7.175, 2.5231], [-4.0663, 7.1724, 0.0144], [-4.0791, 5.163, 2.5274], [-5.1636, 8.253, 2.5145], [-5.1379, 10.2649, 0.0356], [-13.3579, 4.0746, 2.5264], [-13.3475, 14.4053, 5.0295], [-14.41, 5.1591, 5.0522], [-2.0994, 7.2068, 2.5283], [-10.2547, 7.1679, -0.0008], [-10.2509, 5.1387, 2.5265], [-11.3205, 8.2317, 2.5254], [-11.3386, 10.2613, 0.0047], [-10.2509, 7.1799, 5.054], [-10.2623, 5.1407, 7.5826], [-11.3255, 8.2382, 7.5826], [-11.3414, 10.2547, 5.0476], [-7.1955, 10.243, 2.5089], [-7.1334, 8.2849, 5.0601], [-8.1788, 11.3704, 4.9927], [-8.1307, 13.265, 2.5645], [-4.0717, 7.1818, 5.0311], [-16.4248, 5.1699, 7.5771], [-5.1645, 8.2546, 7.5664], [-5.1759, 10.3403, 4.9705], [-13.2772, 10.2287, 2.5275], [-13.3567, 8.2321, 5.0508], [-14.4201, 11.3472, 5.0546], [-2.2104, 13.2123, 2.5406], [-13.3463, 10.2504, 7.5666], [-7.1759, 2.0552, -0.0042], [-8.2448, 5.1487, 0.0018], [-14.4193, 13.3382, 7.588], [-10.2604, 13.3115, 5.0518], [-10.2565, 11.3311, 7.5807], [-11.3162, 14.4112, 7.5772], [-11.3107, 4.0773, 5.0498], [-7.1731, 10.2591, 7.5743], [-1.0245, 2.0727, 0.029], [-2.0801, 5.1453, 0.006], [-8.2417, 13.3216, 7.5728], [-4.1032, 13.3633, 5.0849], [-16.4319, 11.3102, 7.5797], [-5.1605, 14.4138, 7.5816], [-5.1687, 4.0923, 5.0569], [-13.3333, 16.4202, 7.5908], [-7.1593, 8.2647, -0.017], [-8.2419, 11.3534, 0.0053], [-14.4116, 7.1743, 7.5751], [-7.1657, 16.4252, 7.5801], [-1.0131, 8.2234, -0.0019], [-2.0787, 11.3313, -0.0183], [-8.2503, 7.1786, 7.5513]]}}}, {"form": 2, "energy, eV": {"r²SCAN": 0.14, "PBEsol": 0.07, "RPBE": 0.08}, "in r²SCAN": {"parts": ["Si vacancy", "Ta vacancy"], "the parts' distances from each other": [4.4], "its vibrations' entropy over form 1's, with thermal expansion, in k": 0.6, "its share of these defects at 300 °C": 0.08}}, {"form": 3, "energy, eV": {"r²SCAN": 0.16, "PBEsol": 0.07, "RPBE": 0.09}, "in r²SCAN": {"parts": ["Si vacancy", "Ta vacancy"], "the parts' distances from each other": [4.44], "its vibrations' entropy over form 1's, with thermal expansion, in k": 0.8, "its share of these defects at 300 °C": 0.07}}, {"form": 4, "energy, eV": {"r²SCAN": 0.16, "PBEsol": 0.07, "RPBE": 0.09}, "in r²SCAN": {"parts": ["Si vacancy", "Ta vacancy"], "the parts' distances from each other": [5.67], "its vibrations' entropy over form 1's, with thermal expansion, in k": 0.8, "its share of these defects at 300 °C": 0.06}}, {"form": 5, "energy, eV": {"r²SCAN": 0.18, "PBEsol": 0.19, "RPBE": 0.18}, "in r²SCAN": {"parts": ["Ta vacancy", "Ta vacancy", "Ta on Si's site"], "the parts' distances from each other, from an antisite's lattice site": [2.94, 2.63, 2.63], "other atoms far off any site, with that distance": [["Ta", 1.09]]}}, {"form": 6, "energy, eV": {"r²SCAN": 0.19, "PBEsol": 0.11, "RPBE": 0.12}, "in r²SCAN": {"parts": ["Si vacancy", "Ta vacancy"], "the parts' distances from each other": [5.7], "its vibrations' entropy over form 1's, with thermal expansion, in k": 1.1, "its share of these defects at 300 °C": 0.04}}, {"form": 7, "energy, eV": {"r²SCAN": 1.2, "PBEsol": 1.12, "RPBE": 1.12}, "in r²SCAN": {"parts": ["Ta vacancy", "Ta vacancy", "Ta on Si's site"], "the parts' distances from each other, from an antisite's lattice site": [3.23, 2.63, 2.63], "other atoms far off any site, with that distance": [["Ta", 0.93]]}}, {"form": 8, "energy, eV": {"r²SCAN": 1.34, "PBEsol": 1.01, "RPBE": 1.16}, "in r²SCAN": {"parts": ["Si vacancy", "Si vacancy", "Si on Ta's site"], "the parts' distances from each other, from an antisite's lattice site": [5.04, 2.63, 2.63]}}, {"form": 9, "energy, eV": {"r²SCAN": 1.36, "PBEsol": 1.03, "RPBE": 1.15}, "in r²SCAN": {"parts": ["Si vacancy", "Si vacancy", "Si on Ta's site"], "the parts' distances from each other, from an antisite's lattice site": [4.36, 2.63, 2.63]}}], "hops, with energies likewise": [{"hop": 1, "from form": 1, "to form": 5, "moves": ["Ta goes 1.71 Å, from Ta's site to off the sites"], "saddle, eV": {"r²SCAN": 0.7, "PBEsol": 0.66, "RPBE": 0.63}, "r²SCAN Vineyard prefactor from form 1, THz": 3.4}, {"hop": 2, "from form": 1, "to form": 1, "moves": ["Si goes 2.33 Å along about ⟨001⟩, from Si's site to Si's site"], "saddle, eV": {"r²SCAN": 0.71, "PBEsol": 0.46, "RPBE": 0.54}, "r²SCAN Vineyard prefactor from form 1, THz": 140.0}, {"hop": 3, "from form": 1, "to form": 7, "moves": ["Ta goes 2.01 Å, from Ta's site to off the sites"], "saddle, eV": {"r²SCAN": 1.42, "PBEsol": 1.3, "RPBE": 1.29}, "r²SCAN Vineyard prefactor from form 1, THz": 3.2}, {"hop": 4, "from form": 1, "to form": 9, "moves": ["Si goes 2.18 Å, from Si's site to Ta's site"], "saddle, eV": {"r²SCAN": 1.55, "PBEsol": 1.31, "RPBE": 1.34}, "r²SCAN Vineyard prefactor from form 1, THz": 80.0, "note": "To within 0.15 Å, its saddle is also that of hop 5, and they share its rate in the diffusion."}, {"hop": 5, "from form": 9, "to form": 1, "moves": ["Si goes 2.65 Å along about ⟨-211⟩, from Ta's site to Si's site"], "saddle, eV": {"r²SCAN": 1.55, "PBEsol": 1.31, "RPBE": 1.34}, "r²SCAN Vineyard prefactor from form 1, THz": 80.0, "note": "To within 0.15 Å, its saddle is also that of hop 4, and they share its rate in the diffusion."}, {"hop": 6, "from form": 1, "to form": 8, "moves": ["Si goes 2.53 Å, from Si's site to Ta's site"], "saddle, eV": {"r²SCAN": 1.6, "PBEsol": 1.33, "RPBE": 1.38}, "r²SCAN Vineyard prefactor from form 1, THz": 87.0}], "directions": {"in the basal plane": {"the hops in one period of r²SCAN's route, each in some orientation and sense": [4, 5, 3, 3, 2, 1, 1, 3, 3], "limiting hop": {"r²SCAN": 4, "PBEsol": 4, "RPBE": 4}, "migration barrier, eV": {"r²SCAN": 1.55, "PBEsol": 1.31, "RPBE": 1.34, "spread": "0.24 eV, or 17% of their mean size"}, "activation energy, with its formation, eV": {"r²SCAN": 6.81, "PBEsol": 6.52, "RPBE": 6.12, "spread": "0.70 eV, or 11% of their mean size"}, "r²SCAN migration volume": -1.2, "rates": {"r²SCAN unstable mode, i THz": 3.7, "r²SCAN Vineyard prefactor from form 1, in the fixed cell, THz": 80.0, "prefactor with thermal expansion, as used, THz": 55.0, "log10 of the passages over one such saddle each way, per second, over the number of defects in the lowest form": {"100 °C": {"r²SCAN": -7.2, "PBEsol": -3.9, "RPBE": -4.3, "spread": 3.3}, "300 °C": {"r²SCAN": 0.1, "PBEsol": 2.2, "RPBE": 2.0, "spread": 2.1}, "400 °C": {"r²SCAN": 2.1, "PBEsol": 4.0, "RPBE": 3.7, "spread": 1.9}}}, "log10 of the defect's own diffusion coefficient at 300 °C, in cm²/s": {"r²SCAN": -16.1, "PBEsol": -15.3, "RPBE": -15.2}, "limiting saddle, in r²SCAN": {"moving atoms": [{"element": "Si", "off the straight line": 0.04, "neighbours": {"Si": "1 at 2.36", "Ta": "1 at 2.54, 1 at 2.57, 1 at 2.67, 1 at 2.75, 1 at 3.07"}, "Bader charge": -0.68, "Bader volume": 19.3}], "structure": {"elements, in order": "Si31Ta63", "positions": [[-6.1027, 12.3122, 1.3353], [-12.3613, 12.33, 3.788], [-12.3693, 12.3221, 1.2802], [-9.2151, 15.3919, 6.2968], [-9.2201, 3.0514, 3.7873], [-6.1545, 6.2034, 3.7825], [-6.1548, 6.2181, 1.276], [-15.4241, 15.4069, 6.3078], [-3.1036, 3.0691, 3.7866], [-12.3369, 6.1545, 3.792], [-12.355, 6.1538, 1.282], [-12.3321, 6.1509, 8.8625], [-12.334, 6.1618, 6.3111], [-9.252, 9.2854, 6.299], [-9.2557, 9.2676, 3.7887], [-6.1822, 6.1732, 8.8405], [-6.1451, 6.1853, 6.3005], [-15.4069, 9.2427, 6.2765], [-3.5656, 10.5569, 3.1207], [-9.2294, 3.0431, 1.2837], [-15.4097, 9.2384, 8.8437], [-12.3311, 12.3414, 8.8467], [-12.3443, 12.3353, 6.3203], [-3.1156, 3.0559, 1.2814], [-9.2526, 9.2365, 8.8439], [-6.1608, 12.3098, 8.8324], [-6.1324, 12.2991, 6.2642], [-9.2609, 9.2555, 1.2585], [-15.4296, 15.4217, 8.8404], [-3.0262, 9.226, 1.2429], [-9.2371, 15.3945, 8.8296], [-4.092, 0.9961, 0.0036], [-5.2341, 2.1067, 2.5637], [-5.1727, 4.0925, 0.0097], [-10.2758, 0.996, 0.0096], [-10.2493, 11.3516, 2.522], [-11.3357, 2.073, 2.5335], [-11.3177, 4.077, 0.0078], [-7.1518, 4.114, 2.5192], [-7.1156, 14.3367, 5.0112], [-8.2343, 5.1635, 5.0498], [-8.2566, 7.1837, 2.5202], [-4.0736, 7.1651, 0.006], [-4.0735, 5.1715, 2.5287], [-5.0951, 8.3422, 2.571], [-5.1107, 10.2754, 0.0521], [-13.3569, 4.0656, 2.5309], [-13.3531, 14.4074, 5.0355], [-14.4181, 5.1531, 5.0577], [-2.1134, 7.2148, 2.5841], [-10.2573, 7.1633, 0.0048], [-10.2525, 5.1432, 2.5273], [-11.3251, 8.225, 2.5275], [-11.3383, 10.2593, 0.0032], [-10.2465, 7.1791, 5.0574], [-10.2605, 5.1372, 7.5829], [-11.3285, 8.2337, 7.5847], [-11.3542, 10.2582, 5.0479], [-7.2099, 10.2539, 2.4943], [-7.1751, 8.2675, 5.0517], [-8.1779, 11.3749, 4.9884], [-8.1358, 13.2717, 2.5675], [-4.0419, 7.2145, 5.0048], [-16.4245, 5.1633, 7.5782], [-5.1539, 8.2467, 7.5877], [-5.1437, 10.2114, 5.0872], [-13.3083, 10.2296, 2.5444], [-13.3701, 8.2365, 5.0303], [-14.4265, 11.3205, 5.0785], [-2.2016, 13.2391, 2.5347], [-13.3295, 10.2533, 7.5858], [-7.1724, 2.0596, -0.0129], [-8.2412, 5.1513, 0.009], [-14.4139, 13.34, 7.5894], [-10.2627, 13.3076, 5.0519], [-10.2559, 11.331, 7.5856], [-11.3122, 14.4108, 7.5802], [-11.3106, 4.0736, 5.0509], [-7.171, 10.2454, 7.5784], [-1.0217, 2.0714, 0.0304], [-2.0834, 5.1433, 0.0033], [-8.228, 13.312, 7.5639], [-4.1128, 13.3494, 5.0358], [-16.409, 11.31, 7.5939], [-5.1621, 14.3939, 7.5667], [-5.176, 4.0903, 5.0473], [-13.3374, 16.4146, 7.5892], [-7.1545, 8.2866, -0.0165], [-8.2533, 11.3476, -0.0013], [-14.4125, 7.1625, 7.5828], [-7.1614, 16.4219, 7.5792], [-0.9886, 8.2138, -0.0168], [-2.0945, 11.3268, -0.0117], [-8.2514, 7.1717, 7.5581]]}}}, "along c": {"the hops in one period of r²SCAN's route, each in some orientation and sense": [2, 1, 1, 2, 1, 1], "limiting hop": {"r²SCAN": 2, "PBEsol": 1, "RPBE": 1}, "migration barrier, eV": {"r²SCAN": 0.71, "PBEsol": 0.66, "RPBE": 0.63, "spread": "0.07 eV, or 11% of their mean size"}, "activation energy, with its formation, eV": {"r²SCAN": 5.97, "PBEsol": 5.86, "RPBE": 5.41, "spread": "0.56 eV, or 10% of their mean size"}, "r²SCAN migration volume": -3.6, "rates": {"r²SCAN unstable mode, i THz": 3.1, "r²SCAN Vineyard prefactor from form 1, in the fixed cell, THz": 140.0, "prefactor with thermal expansion, as used, THz": 46.0, "prefactor in a method with another limiting hop or lowest form, from r²SCAN's vibrations of those, with thermal expansion, as used, THz": {"PBEsol": 2.4, "RPBE": 2.4}, "log10 of the passages over one such saddle each way, per second, over the number of defects in the lowest form": {"100 °C": {"r²SCAN": 4.1, "PBEsol": 3.5, "RPBE": 3.8, "spread": 0.6}, "300 °C": {"r²SCAN": 7.5, "PBEsol": 6.6, "RPBE": 6.8, "spread": 0.9}, "400 °C": {"r²SCAN": 8.4, "PBEsol": 7.5, "RPBE": 7.6, "spread": 0.9}}}, "log10 of the defect's own diffusion coefficient at 300 °C, in cm²/s": {"r²SCAN": -9.8, "PBEsol": -9.6, "RPBE": -9.4}, "limiting saddle, in r²SCAN": {"moving atoms": [{"element": "Si", "off the straight line": 0.67, "neighbours": {"Ta": "1 at 2.51, 1 at 2.53, 1 at 2.80, 2 at 2.97, 2 at 2.99"}, "Bader charge": -0.89, "Bader volume": 20.7}], "structure": {"elements, in order": "Si31Ta63", "positions": [[-5.4338, 12.078, 2.5256], [-12.3531, 12.3227, 3.779], [-12.3531, 12.3226, 1.2723], [-9.2558, 15.41, 6.3125], [-9.2438, 3.0253, 3.7777], [-6.1736, 6.1803, 3.7875], [-6.1735, 6.1804, 1.2638], [-15.4325, 15.3699, 6.2919], [-3.0889, 3.0618, 3.7882], [-12.3437, 6.1632, 3.7862], [-12.3437, 6.1631, 1.265], [-12.35, 6.173, 8.881], [-12.3429, 6.1635, 6.3239], [-9.2503, 9.2799, 6.3007], [-9.249, 9.2589, 3.7939], [-6.175, 6.1718, 8.8305], [-6.1725, 6.1688, 6.3098], [-15.4529, 9.2648, 6.2864], [-3.0979, 9.3332, 3.7619], [-9.2438, 3.0253, 1.2736], [-15.4219, 9.244, 8.8414], [-12.3385, 12.3349, 8.8441], [-12.341, 12.3378, 6.3235], [-3.089, 3.0618, 1.2631], [-9.2665, 9.2039, 8.862], [-6.1769, 12.3294, 8.83], [-6.184, 12.339, 6.2728], [-9.249, 9.2589, 1.2574], [-15.4163, 15.4459, 8.8532], [-3.0979, 9.3332, 1.2894], [-9.2869, 15.4308, 8.8675], [-4.1724, 0.9434, 0.099], [-5.2003, 2.2431, 2.5257], [-5.1723, 4.0905, 0.0046], [-10.269, 0.9853, -0.0048], [-10.2188, 11.3698, 2.5257], [-11.3523, 2.0674, 2.5257], [-11.3292, 4.0892, -0.0043], [-7.2177, 4.1241, 2.5256], [-7.168, 14.3943, 5.0402], [-8.2619, 5.1584, 5.0552], [-8.2668, 7.168, 2.5256], [-4.0757, 7.1727, 0.0124], [-4.0696, 5.1716, 2.5257], [-5.1528, 8.2344, 2.5257], [-5.172, 10.3653, 0.1194], [-13.3489, 4.0806, 2.5257], [-13.3387, 14.3953, 5.0256], [-14.4218, 5.1456, 5.0544], [-2.0989, 7.2054, 2.5256], [-10.2612, 7.1764, -0.0082], [-10.2529, 5.1287, 2.5257], [-11.3189, 8.2355, 2.5256], [-11.3439, 10.2556, 0.0065], [-10.2612, 7.1764, 5.0595], [-10.28, 5.1563, 7.598], [-11.3307, 8.2403, 7.584], [-11.3439, 10.2556, 5.0448], [-7.1819, 10.247, 2.5257], [-7.1448, 8.2798, 5.0609], [-8.2069, 11.3842, 4.991], [-7.9827, 13.2297, 2.5256], [-4.0758, 7.1727, 5.0389], [-16.4253, 5.1591, 7.5643], [-5.1759, 8.2567, 7.5642], [-5.172, 10.3653, 4.9319], [-13.2784, 10.2191, 2.5256], [-13.3612, 8.2325, 5.0571], [-14.4155, 11.3557, 5.0566], [-2.2079, 13.2266, 2.5257], [-13.3489, 10.2464, 7.5637], [-7.1681, 2.0624, 0.011], [-8.2619, 5.1584, -0.0039], [-14.4267, 13.3339, 7.5931], [-10.269, 13.3173, 5.0561], [-10.2594, 11.3251, 7.5896], [-11.3419, 14.4227, 7.5897], [-11.3291, 4.0892, 5.0555], [-7.1879, 10.2591, 7.5677], [-1.0067, 2.0632, 0.0257], [-2.0897, 5.1456, -0.0031], [-8.2619, 13.3402, 7.5787], [-4.1723, 13.2754, 4.9523], [-16.446, 11.3224, 7.5559], [-5.1647, 14.4063, 7.5699], [-5.1722, 4.0905, 5.0467], [-13.3539, 16.4251, 7.5862], [-7.1447, 8.2799, -0.0096], [-8.2069, 11.3843, 0.0603], [-14.4279, 7.1742, 7.5752], [-7.1829, 16.4124, 7.5903], [-1.0292, 8.2325, -0.0058], [-2.0835, 11.3557, -0.0053], [-8.2606, 7.1679, 7.5608]]}}}}, "for reference, copper's vacancy, calculated alike": {"migration barrier, eV": {"r²SCAN": 0.81, "PBEsol": 0.82, "RPBE": 0.69}, "activation energy, with its formation, eV": {"r²SCAN": 1.96, "PBEsol": 2.07, "RPBE": 1.68}}, "run_times": ["r²SCAN relaxation of the crystal, and its stresses in each functional, in our DFT code (6 atoms): 77 s on 16 vCPUs (AMD EPYC).", "r²SCAN relaxation in our DFT code (96 atoms): 20 s on 16 vCPUs (AMD EPYC).", "r²SCAN single point, with a search for lower electronic states, in our DFT code (96 atoms): 628 s on 16 vCPUs (AMD EPYC).", "PBEsol single point, with a search for lower electronic states, in our DFT code (96 atoms): 270 s on 16 vCPUs (AMD EPYC).", "RPBE single point, with a search for lower electronic states, in our DFT code (96 atoms): 248 s on 16 vCPUs (AMD EPYC).", "r²SCAN vibrations in our DFT code, 6 runs (94 to 96 atoms): 15 to 855 s each on one H200.", "search for forms and paths on a learned potential (94 atoms): 2,270 s on 16 vCPUs (AMD EPYC).", "r²SCAN single points on proposed structures in our DFT code, 3 runs (94 atoms): 385 to 550 s each on 16 vCPUs (AMD EPYC).", "r²SCAN relaxation in our DFT code, 10 runs (94 atoms): 10 to 18 s each on one H200.", "r²SCAN climbing-image elastic band in our DFT code, 7 runs (94 atoms): 23 to 40 s each on one H200.", "r²SCAN single point, with a search for lower electronic states, in our DFT code, 15 runs (94 atoms): 22 to 39 s each on one H200.", "PBEsol single point, with a search for lower electronic states, in our DFT code, 15 runs (94 atoms): 14 to 29 s each on one H200.", "RPBE single point, with a search for lower electronic states, in our DFT code, 15 runs (94 atoms): 15 to 22 s each on one H200.", "r²SCAN vibrations, for some of the atoms, in our DFT code, 6 runs (94 atoms): 4,126 to 11,282 s each on 16 vCPUs (AMD EPYC, Intel Xeon)."]}